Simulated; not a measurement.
{"film": "amorphous In–Ga–Zn oxide (In:Ga:Zn = 4:2:3)", "defect": "one F in place of an O", "series": "F atoms in place of O in amorphous In–Ga–Zn oxide (In:Ga:Zn = 4:2:3), from site to site", "method": "Plane-wave PAW DFT in our DFT code, at the one k-point (¼, ¼, ¼) and at the film's own fixed lattice. r²SCAN found the structures, with the middle of a smooth cutoff at 330 eV in the searches and then at 540 eV. HSE06, DD-PBE0 and HISS are single points at those structures, at 510 eV. DD-PBE0 has 1/ε∞ = 0.267 of exact exchange, by the film's calculated ε∞, and HISS is a double range-separated hybrid. An even number of electrons was relaxed without spin, and then tested for a lower magnetic state in r²SCAN, but not in the hybrids. \"HSE06, relaxed\" is no single point, but has each structure converged again in HSE06. At each charge DFT relaxed starting structures about the site. Where a first round of those gave a form of the wanted sort, with an even number of electrons, a learned potential proposed more. The lowest form of that sort was taken, which needn't be the lowest in the cell. Where hops were searched, it then settled, step by step, into any lower minimum that it reaches with its charge kept, either over less than 0.2 eV or, if that minimum is no hop away, by a way no higher than its lowest hop. The film wasn't annealed about it. At +1 it's the ion F⁻ at the chosen O's site, or within 2.5 Å of it. At −1, r²SCAN searched for a form that traps two further electrons on metals, of which one lies within 4.2 Å of that site or of the ion. Where there is none, or the level (+1/−1) lies over the conduction edge, it's a shallow donor as far as this search shows, and any such trap is at most metastable. Its starts had the ion at or beside its site, so that form and level are for an ion that has had no time to diffuse away. Parting into a neutral vacancy and a distant ion is often lower, and is estimated apart, where both were calculated. That adds the vacancy's formation energy to that of the added ion that is its cell's lowest in r²SCAN, with no interaction or barrier. Charge 0 wasn't searched, since all three traps of one electron that we tested gave it to the band in a larger cell. A hop moves the defect by over 1.5 Å, or changes which anions are bonded to each other. It keeps its charge all the way, and in r²SCAN has a barrier back of at least 0.15 eV. Ways on which the charge leaves for a band weren't aimed at, and don't count. A move of under 2.5 Å counts only if the ion both loses a metal and gains one. Changing places with an O was hardly searched. A hop may only cross the void that it's in, and leaving that can take several times as much, so the lowest doesn't show how mobile it is. Its hops were aimed at places between the film's atoms. Most leave its own site vacant, though an O may move in. Those by way of a second vacancy, which may be far lower, weren't searched. A hop's barrier is r²SCAN's highest saddle over the start, with no zero-point energy or correction for images. Where it has several, those within 0.1 eV of that one were tested too, and some lower ones, as where its prefactor is large. Its rate adds the waiting time over any of them that lengthens the wait by a quarter or more in some method. An untested one may still be the slowest. A rate is along that one way, and counts no time in any minimum but the start. A hop's end may fall further. A single hop may be undone, so these aren't the activation energies of diffusion. Climbing-image nudged elastic bands (NEBs) ran towards the likeliest neighbouring minima. A saddle was sought at each hump, and any that converged was relaxed down both sides, until saddles, or NEBs with no hump, joined the two ends, or a few rounds had run. The lowest hops found are given, with each sort of end in turn. Rates are from harmonic transition-state theory with quantum modes and no thermal expansion, times Skodje and Truhlar's tunnelling factor for a parabolic barrier. A prefactor is one saddle's rate divided by exp(−barrier/kT), so it includes the zero-point energy, which the barrier leaves out. Every method's rate has r²SCAN's prefactor, in which any other mode within 15 cm⁻¹ of zero counts as 15. The modes are the whole cell's, at the lower cutoff. Structures and charges are r²SCAN's. A way that was still unjoined after a few rounds of NEBs was dropped, unless those put it under every joined hop, in which case more were run. In, Ga and Zn count as bonded to O, F or N within 2.65, 2.35 and 2.5 Å, and to Cl within 0.35 more. Two anions are bonded within 2.1 Å, or 2.3 with Cl. A metal's count of O leaves out an added O₂. Its bond to O is broken or made if it passes that length by 0.15 Å on both sides.", "film's_making": "The film is modelled by 6 cubic, periodic and stoichiometric cells of 168 atoms, with no surface and no hydrogen of their own. A learned potential cooled each from a melt, at 10 K/ps from 1,900 to 700 K, at no pressure. 2 more of this film's cells were dropped for beginning to crystallise. r²SCAN relaxed the cells to zero pressure, though a cube keeps a shear stress of about 1 GPa, and aged them: it put a vacancy (neutral, and +2) or a proton at each O, or a hydride beside each metal atom, relaxed, undid that and relaxed again, and kept any form that was over 0.04 eV lower with no O–O or metal–metal bond. A wider search can still find lower ones. A sputtered or ALD film isn't made so, and its structure may differ.", "known_errors": "At 14 sites of seven such defects in two compositions, r²SCAN's search was repeated with about twice the starts and paths. Two, of F and Cl in an O's place, found lower starts and hadn't ended. Of the others' 14 lowest barriers, eight stayed within 0.05 eV, and six fell, by 3 to 23%, so a lower hop is often missed. Converged again in cells four times as large, in r²SCAN at the lower cutoff, 13 barriers moved by 0.06 eV (root mean square; 4% of their mean), and one of them by about 20%. Another, which moves 26 atoms, didn't converge there. At the same structures, 94 r²SCAN barriers, none of them O₂'s, differed in VASP by 0.05 eV (root mean square; 4% of their mean), and the oxide ion's by 9%. Against the RPA at the same structures, 131 barriers of F, Cl, N₂ and the oxide ion differed by 8% in r²SCAN, 4% in HSE06, 5% in DD-PBE0 and 14% in HISS (root mean squares, over their mean of 1.3 eV). These defects' prefactors weren't tested, and nor was the harmonic approximation.", "lab_check": "We know of no measured barrier or rate that is surely this defect's, so these values are unchecked.", "cell": {"atoms": "In32 Ga16 Zn24 O96", "side_Å": 13.03, "film's_density_g/cm³": 6.04}, "site": "cell 6, site 152 (InGaZn2), an O that was chosen at random, apart from its cell's others", "charges": [{"charge": "+1", "start": {"it_is": "a fluoride ion", "its_anions": [{"atom": "F", "its_metals_(and_how_many_O_each_has)": "Ga at 1.85 Å (3 O), Zn at 2.12 Å (3 O), In at 2.46 Å (5 O)", "Bader_charge_e": -0.79}]}, "search": "18 relaxations at neighbouring places, 14 NEBs and 15 saddles, some of which may be the same", "hops": [{"hop": "F moves to another place", "its_move_Å": 3.63, "its_metals": {"kept": "Ga", "lost": "InZn", "gained": "InZn"}, "from_its_site_at_the_start_and_the_end_Å": [0.1, 3.8], "an_O_ends_within_1_Å_of_where_it_was": false, "saddles_on_the_way": 1, "film's_change": {"furthest_move": "F by 3.63 Å", "move_over_0.5_Å": "1 F and 3 O", "bonds_broken": "1 Ga–O", "bonds_made": "1 In–O, 1 Ga–O and 1 Zn–O"}, "saddle": {"its_unstable_mode_moves_most": "F", "its_anions": [{"atom": "F", "its_metals_(and_how_many_O_each_has)": "Ga at 1.90 Å (3 O), In at 2.32 Å (5 O)", "Bader_charge_e": -0.8}], "atoms_within_3.5_Å_of_the_moving_F_xyz": "F 0.00 0.00 0.00; Ga -0.50 -1.56 0.96; In -0.51 1.63 -1.58; O -2.17 -1.22 0.43; O 1.23 -2.03 1.01; O 1.50 1.69 -1.25; O -2.13 1.98 -0.14; In 2.11 -1.81 -0.85; O -1.80 0.05 -2.31; O 1.69 1.67 1.78; In -3.25 0.22 -0.63; Zn -1.16 -1.81 -2.55; O 0.82 -1.83 -2.77", "imaginary_wavenumber_cm⁻¹": 102}, "end": {"it_is": "a fluoride ion", "its_anions": [{"atom": "F", "its_metals_(and_how_many_O_each_has)": "Ga at 1.88 Å (3 O), Zn at 2.16 Å (4 O), In at 2.19 Å (4 O)", "Bader_charge_e": -0.79}]}, "end_over_the_start_eV": {"r²SCAN": 1.5, "HSE06": 1.55, "DD-PBE0": 1.56, "HISS": 1.65, "HSE06, relaxed": 1.55}, "barrier_eV": {"r²SCAN": 1.94, "HSE06": 1.99, "DD-PBE0": 2.01, "HISS": 2.12, "HSE06, relaxed": 2.01}, "barrier's_range_across_methods": {"eV": 0.18, "percent_of_their_mean": 9}, "zero-point_change_eV": -0.01, "rates": {"100 °C": {"prefactor_THz": 5.3, "log10_of_the_rate_per_second": {"r²SCAN": -13.5, "HSE06": -14.1, "DD-PBE0": -14.4, "HISS": -16.0, "HSE06, relaxed": -14.5}, "range_in_decades": 2.5}, "250 °C": {"prefactor_THz": 5.2, "log10_of_the_rate_per_second": {"r²SCAN": -6.0, "HSE06": -6.4, "DD-PBE0": -6.6, "HISS": -7.7, "HSE06, relaxed": -6.7}, "range_in_decades": 1.8}, "400 °C": {"prefactor_THz": 5.1, "log10_of_the_rate_per_second": {"r²SCAN": -1.8, "HSE06": -2.2, "DD-PBE0": -2.3, "HISS": -3.2, "HSE06, relaxed": -2.4}, "range_in_decades": 1.4}}}], "barriers_of_the_other_hops_that_were_found,_in_r²SCAN_at_the_lower_cutoff_eV": [1.99, 2.05, 2.36, 2.77]}], "note_on_the_runs": "A run of rough relaxations has up to four, with the time of all and the steps of the longest.", "run_times": ["rough r²SCAN relaxations of a search, in our DFT code, 5 runs (168 atoms): 550 to 1,686 s each on 4 vCPUs (AMD EPYC, AMD EPYC 9755, Intel Xeon).", "rough r²SCAN bands, with their saddles and descents, in our DFT code, 14 runs (168 atoms): 347 to 5,691 s each on 4 vCPUs (AMD EPYC, Intel Xeon).", "r²SCAN saddle search and single point, in our DFT code (168 atoms): 261 s on 8 vCPUs (AMD EPYC).", "single points in HSE06, DD-PBE0, HISS, with the search for lower states, in our DFT code, 2 runs (168 atoms): 44 to 61 s each on one H100.", "HSE06 saddle search and single point, in our DFT code (168 atoms): 32 s on one H100.", "r²SCAN relaxation and single point, in our DFT code (168 atoms): 257 s on 8 vCPUs (AMD EPYC 9755).", "HSE06 relaxation and single point, in our DFT code (168 atoms): 43 s on one H100.", "the whole cell's rough r²SCAN force constants, by finite differences, in our DFT code, 2 runs (168 atoms): 215 to 218 s each on one H100."]}